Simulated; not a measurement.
{"subject": "Segregation of Cl to the Σ9 (221)[1-10] symmetric tilt boundary of W (bcc)", "series": ["Guests at the Σ9 (221)[1-10] symmetric tilt boundary of W (bcc), in which the guest changes", "Cl at the grain boundaries of W (bcc), in which the boundary changes", "Cl at the Σ9 (221)[1-10] symmetric tilt boundary of bcc metals, in which the host changes"], "method": "Plane-wave PAW r²SCAN, at a cutoff of 360 eV, with no spin–orbit coupling, zero-point energy or entropy. The periodic cell has 148 sites and one guest for every 0.90 nm² of the boundary, 7.1 Å from its images. Its size is fixed, and its second boundary, whose atoms are held, is 13.3 Å away. The learned potential PET-MAD proposed forms at the boundary from 130 starts. r²SCAN relaxed 7 of those forms, mostly the likeliest to be lowest. The perfect crystal, in a cell of 128 sites, was searched likewise. The starts had the guest both on sites and in holes, and an atom that it replaces goes to the perfect crystal. A guest beside a vacancy wasn't tried, and a large one may lie lower there. Relaxations ran to 0.015 eV/Å, looser than the program's default, on 4 k-points with a Gaussian smearing of 0.25 eV. Each energy is a single point on 23 k-points, at a smearing of 0.15 eV, with a search for lower electronic states, extrapolated to no smearing. In those the program solves a few k-points and interpolates to the rest, which isn't its default, and the search's trials take a coarser mesh. The other cells' meshes are about as dense. The other methods are such single points on r²SCAN's lowest structures, scaled to their own volume of W: PBEsol (390 eV, lengths × 0.9952) and RPBE (390 eV, lengths × 1.0091). Neighbours are an element's atoms up to 1.25 times as far as its nearest. A segregation energy is a form's energy less that of the guest's lowest form in the perfect crystal, so a negative one means that the boundary binds it. Whether the guest would dissolve or precipitate isn't tested.", "known_errors": "In our tests on 14 cases in metals, twice the area moved the lowest segregation energy by 0.04 eV on average (6% of the mean size, and at most 0.20 eV), and the change in the work of separation by 0.05 eV on average (5% of the mean size, and at most 0.39 eV). Harder searches on other potentials found a form over 0.05 eV lower, in the bulk or at the boundary, in none of 40 random cases, and on the faces in 1 of 40.", "lab_check": "This sort missed its lab check, of segregation energies in metals. Differences between guests' enthalpies in one metal were off by 0.43 eV, or 139% of their measured size. The median of three of our higher-energy boundaries stood for a polycrystal. Ours is the lowest site's energy at 0 K, while a measurement is made hot, and averages over many sites.", "clean_boundary": {"method": "r²SCAN", "crystal": "bcc", "sigma": 9, "disorientation_deg": 38.94, "energy_J_m2": 2.921, "excess_volume_A": 0.24, "work_of_separation_J_m2": 4.91, "roomiest_hole_radius_A": 2.18, "roomiest_hole_radius_in_the_bulk_A": 1.77, "repeat_in_coincidence_cells": 3, "found_by": "A search of 2,034 trials on interatomic potentials, ranked by the learned PET-MAD, varied the grains' slide, the boundary's number of atoms and its repeat, at the crystal's composition. r²SCAN relaxed the lowest candidates, and this is the lowest of those that ended soundly, or the simplest that ties with it. Another form lies within 3% of its energy."}, "in_the_perfect_crystal": [{"form": "in place of W", "r²SCAN": {"site_without_the_guest": {"neighbours": "14 W at a mean 2.92 Å", "Voronoi_volume_A3": 15.9}, "guest_off_that_site_A": 0.56, "guest_to_neighbours_A": {"W": [2.47, 2.47, 2.47, 2.47, 2.69]}, "guest_Voronoi_volume_A3": 15.8, "largest_move_of_the_host_A": 0.08, "guest_Bader_charge_e": -0.8}}], "at_the_boundary": [{"form": "in place of W, 0.2 Å from the plane", "such_places_per_nm2": 1.11, "r²SCAN": {"site_without_the_guest": {"neighbours": "8 W at a mean 2.78 Å", "Voronoi_volume_A3": 17.6}, "guest_off_that_site_A": 0.67, "guest_to_neighbours_A": {"W": [2.41, 2.47, 2.48, 2.53, 2.69]}, "guest_Voronoi_volume_A3": 17.2, "largest_move_of_the_host_A": 0.24, "guest_Bader_charge_e": -0.81, "segregation_energy_eV": -3.49}}, {"form": "in place of W, 0.2 Å from the plane", "such_places_per_nm2": 1.11, "r²SCAN": {"site_without_the_guest": {"neighbours": "8 W at a mean 2.79 Å", "Voronoi_volume_A3": 17.7}, "guest_off_that_site_A": 0.57, "guest_to_neighbours_A": {"W": [2.42, 2.43, 2.49, 2.55, 2.83, 2.89]}, "guest_Voronoi_volume_A3": 17.2, "largest_move_of_the_host_A": 0.27, "guest_Bader_charge_e": -0.81, "segregation_energy_eV": -3.44}}, {"form": "in place of W, on the plane", "such_places_per_nm2": 1.11, "r²SCAN": {"site_without_the_guest": {"neighbours": "10 W at a mean 2.79 Å", "Voronoi_volume_A3": 16.4}, "guest_off_that_site_A": 0.77, "guest_to_neighbours_A": {"W": [2.35, 2.37, 2.45, 2.45]}, "guest_Voronoi_volume_A3": 17.3, "largest_move_of_the_host_A": 1.12, "guest_Bader_charge_e": -0.81, "segregation_energy_eV": -3.28}}, {"form": "in place of W, on the plane", "such_places_per_nm2": 1.11, "r²SCAN": {"site_without_the_guest": {"neighbours": "10 W at a mean 2.80 Å", "Voronoi_volume_A3": 16.5}, "guest_to_neighbours_A": {"W": [2.42, 2.44, 2.49, 2.55, 2.75, 2.98]}, "guest_Voronoi_volume_A3": 17.1, "largest_move_of_the_host_A": 0.6, "guest_Bader_charge_e": -0.81, "segregation_energy_eV": -3.26}}, {"form": "in place of W, 1.3 Å from the plane", "such_places_per_nm2": 1.11, "r²SCAN": {"site_without_the_guest": {"neighbours": "11 W at a mean 2.80 Å", "Voronoi_volume_A3": 15.7}, "guest_off_that_site_A": 1.14, "guest_to_neighbours_A": {"W": [2.47, 2.47, 2.48, 2.58, 2.65, 2.67, 3.04]}, "guest_Voronoi_volume_A3": 16.4, "largest_move_of_the_host_A": 1.06, "guest_Bader_charge_e": -0.83, "segregation_energy_eV": -3.01}}, {"form": "interstitial, on the plane", "such_places_per_nm2": 1.11, "r²SCAN": {"nearest_site_of_the_clean_cell_A": 2.03, "guest_to_neighbours_A": {"W": [2.36, 2.36, 2.43, 2.45, 2.46, 2.49]}, "guest_Voronoi_volume_A3": 14.5, "largest_move_of_the_host_A": 0.58, "guest_Bader_charge_e": -0.97, "segregation_energy_eV": -2.66}}, {"form": "in place of W, 3.5 Å from the plane (the tightest site)", "such_places_per_nm2": 1.11, "r²SCAN": {"site_without_the_guest": {"neighbours": "14 W at a mean 2.91 Å", "Voronoi_volume_A3": 15.5}, "guest_off_that_site_A": 0.82, "guest_to_neighbours_A": {"W": [2.44, 2.45, 2.45, 2.53, 2.62, 2.72, 2.96]}, "guest_Voronoi_volume_A3": 15.7, "largest_move_of_the_host_A": 0.77, "guest_Bader_charge_e": -0.86, "segregation_energy_eV": -1.36}}], "lowest_form": {"segregation_energy_eV": {"r²SCAN": -3.49, "PBEsol": -3.09, "RPBE": -3.08}, "agreement": "The methods agree on the sign. In r²SCAN, PBEsol and RPBE the boundary binds the guest. They span 0.41 eV, or 12% of the largest."}, "cohesion": {"method": "The cell is parted at the weakest cut that was found for the clean boundary (others may be as weak) by 13 Å of vacuum, with a dipole correction, and relaxed. The change in the work of separation is the guest's energy on the faces less that in its lowest form at the boundary (Rice and Wang's measure), so a positive one strengthens it and a negative one embrittles it. This is ideal brittle parting, with no plasticity, and it matters only as far as the guest gathers there. r²SCAN relaxed 5 of the potential's forms on the faces.", "lab_check": "This sort passed its lab check, of the sign of a guest's effect on cohesion in metals. Most of those measurements are loose, and the size of the change is unchecked.", "with_the_guest_in_its_lowest_form_on_or_just_under_either_face": {"form": "added, 1.9 Å beyond the outermost plane of a face", "r²SCAN": {"guest_to_neighbours_A": {"W": [2.45, 2.48]}, "largest_move_of_the_host_A": 0.1, "guest_Bader_charge_e": -0.62, "change_in_work_function_eV": 0.15, "segregation_energy_eV": -8.02}, "change_in_work_of_separation_eV_per_guest": {"r²SCAN": -4.53, "PBEsol": -4.05, "RPBE": -4.47}, "at_this_coverage": {"r²SCAN": {"J_m2": -0.8, "percent_of_the_clean_work": -16.4}}, "agreement": "The methods agree on the sign. In r²SCAN, PBEsol and RPBE it lowers the work of separation of the boundary. They span 0.48 eV, or 11% of the largest."}, "with_the_guest_left_where_that_cut_finds_it": {"form": "1.4 Å beyond the outermost plane of a face, with one W site left empty on the other face", "r²SCAN": {"site_without_the_guest": {"neighbours": "7 W at a mean 2.80 Å"}, "guest_to_neighbours_A": {"W": [2.38, 2.67]}, "largest_move_of_the_host_A": 0.13, "guest_Bader_charge_e": -0.62, "change_in_work_function_eV": 0.06, "segregation_energy_eV": -7.26}, "change_in_work_of_separation_eV_per_guest": {"r²SCAN": -3.76, "PBEsol": -3.36, "RPBE": -3.75}, "at_this_coverage": {"r²SCAN": {"J_m2": -0.67, "percent_of_the_clean_work": -13.6}}, "agreement": "The methods agree on the sign. In r²SCAN, PBEsol and RPBE it lowers the work of this parting, which isn't the easiest. They span 0.40 eV, or 11% of the largest."}}, "structure": {"about": "The lowest form at the boundary, relaxed in r²SCAN, in Å, from the guest outwards. The boundary is normal to z.", "cell": [[11.204, -6.722, 0.0], [2.241, 6.722, 0.0], [0.0, 0.0, 26.535]], "atoms": "Cl 0.00 0.00 0.00; W -0.85 0.02 2.26; W -0.77 2.26 0.63; W 2.46 -0.02 -0.27; W -0.58 -1.26 -2.12; W 1.44 -1.47 1.74; W 1.57 2.44 -1.10; W -3.15 0.38 0.04; W 1.63 0.19 -2.76; W -0.76 -2.96 1.17; W 1.49 1.55 2.68; W 1.62 -2.74 -1.50; W -0.57 1.72 -3.13; W -3.00 -1.55 1.72; W -2.77 0.22 -2.69; W -2.79 2.52 -1.22; W -2.98 1.55 2.73; W -0.53 4.05 -1.45; W 3.73 0.07 2.24; W -0.76 -2.21 3.80; W -0.75 3.02 3.29; W 1.49 -0.68 4.32; W 3.88 -1.42 -2.12; W 1.52 -4.41 0.57; W 3.76 -2.65 0.97; W -0.57 -0.57 -4.76; W -2.94 3.83 1.12; W 1.67 -2.11 -4.19; W -0.75 0.80 4.86; W 5.02 0.01 -0.20; W 1.53 -3.68 3.23; W -0.57 -3.53 -3.68; W 3.92 1.64 -2.99; W -2.98 -0.70 4.36; W -2.78 -2.06 -4.23; W 1.67 0.92 -5.27; W -5.09 2.35 0.60; W -2.80 3.19 -3.75; W -5.18 0.06 2.31; W 3.74 -2.19 3.76; W -5.86 -0.06 -0.20; W 3.92 -4.36 -0.99; W 1.50 2.30 5.35; W -2.80 0.92 -5.28; W -5.03 1.68 -3.03; W 3.92 -0.58 -4.72; W 3.75 0.82 4.83; W -0.56 2.41 -5.80; W -2.72 5.36 -2.18; W 3.92 -3.60 -3.66; W 6.05 -1.49 1.72; W -2.99 2.30 5.39; W -2.98 4.52 3.82; W -0.75 -1.42 6.43; W -5.04 4.13 -1.40; W 1.50 -2.92 5.87; W 6.18 0.16 -2.66; W 3.75 -5.16 2.56; W -5.23 3.04 3.27; W -5.03 -0.55 -4.75; W -0.56 -2.83 -6.32; W -0.75 3.79 5.92; W 1.50 0.09 6.94; W 1.67 -1.34 -6.83; W -5.22 0.82 4.86; W 1.67 -4.33 -5.74; W 5.98 -0.66 4.32; W -0.56 0.16 -7.39; W -2.79 -1.33 -6.87; W 3.74 -1.42 6.40; W -2.99 0.08 6.98; W -0.74 1.59 7.52; W 3.74 -4.42 5.33; W 3.92 -2.84 -6.28; W -2.79 3.89 -6.33; W -5.04 2.40 -5.76; W -5.05 4.63 -4.19; W 1.68 1.65 -7.92; W 3.92 0.16 -7.34; W 3.74 1.58 7.46; W -2.80 1.65 -7.95; W 1.50 3.08 7.99; W 3.92 -5.81 -5.24; W -5.23 3.80 5.90; W -2.99 5.30 6.45; W 1.50 -2.15 8.48; W -5.03 0.16 -7.37; W -0.56 3.13 -8.45; W -2.99 3.06 8.04; W -0.74 -0.62 9.06; W 5.98 0.08 6.94; W -0.55 -2.11 -8.96; W -5.23 1.58 7.51; W 6.17 -1.34 -6.82; W 1.68 -3.58 -8.41; W -2.99 -2.17 8.54; W 3.74 -3.66 8.00; W 1.68 -0.59 -9.46; W 1.50 0.86 9.56; W 3.73 -0.65 9.03; W -2.79 -0.59 -9.51; W 3.92 -2.11 -8.89; W -0.57 0.89 -10.04; W -2.99 0.86 9.61; W 3.93 -5.08 -7.87; W -5.04 3.12 -8.40; W -2.79 4.60 -8.95; W -5.23 -0.65 9.09; W -0.73 2.36 10.28; W 5.96 -2.18 8.54; W 3.93 0.87 -9.93; W -0.69 -2.88 10.54; W 1.71 2.37 -10.65; W 1.51 -4.40 10.11; W -5.03 0.89 -10.01; W 1.52 -1.29 11.07; W 6.18 -0.60 -9.43; W -2.81 2.37 -10.73; W 1.74 -2.87 -11.03; W -2.93 -1.31 11.14; W 3.68 -2.90 10.62; W -0.47 -1.33 -11.57; W -3.01 3.82 10.62; W -0.54 3.86 -11.03; W -5.25 2.31 10.27; W -0.69 0.01 11.79; W 3.74 -5.91 9.54; W 3.92 -4.37 -10.53; W 3.94 -1.29 -11.44; W 1.70 0.01 -12.18; W 3.73 0.04 11.75; W 1.66 1.62 12.23; W -2.82 -0.16 -12.30; W 5.87 -1.35 11.14; W -5.09 3.85 -10.96; W -2.97 1.59 12.29; W -0.55 1.62 -12.69; W -5.23 -0.16 11.86; W -2.86 5.40 -11.54; W 3.97 1.52 -12.49; W 1.32 -3.07 12.82; W -1.46 -2.73 13.05; W 6.14 0.00 -12.17; W 3.68 -5.21 12.10; W -1.78 3.94 13.06; W -5.22 1.58 -12.67; W 4.08 -3.06 -13.23; W -4.34 3.98 13.08"}, "run_times": ["relaxations with the learned potential PET-MAD, which propose the guest's sites, 3 runs (128 to 148 atoms): 73 to 615 s each on 16 vCPUs (AMD EPYC, Intel Xeon).", "r²SCAN relaxation, 25 runs (128 to 149 atoms): 110 to 1,060 s each on 8 vCPUs (AMD EPYC, AMD EPYC 9755, Intel Xeon).", "r²SCAN single point, with a search for lower electronic states, in the DFT code, 3 runs (128 to 148 atoms): 365 to 1,789 s each on 16 vCPUs (Intel Xeon).", "PBEsol stresses of the perfect crystal, for its lattice, in the DFT code (1 atoms): 4 s on 16 vCPUs (AMD EPYC).", "PBEsol single point, with a search for lower electronic states, in the DFT code, 2 runs (128 atoms): 164 to 244 s each on 16 vCPUs (Intel Xeon).", "RPBE stresses of the perfect crystal, for its lattice, in the DFT code (1 atoms): 5 s on 16 vCPUs (AMD EPYC).", "RPBE single point, with a search for lower electronic states, in the DFT code, 2 runs (128 atoms): 200 to 275 s each on 16 vCPUs (Intel Xeon).", "r²SCAN single point, with a search for lower electronic states, in the DFT code, 11 runs (148 to 149 atoms): 34 to 60 s each on one H100.", "PBEsol single point, with a search for lower electronic states, in the DFT code, 5 runs (148 to 149 atoms): 21 to 38 s each on one H100.", "RPBE single point, with a search for lower electronic states, in the DFT code, 5 runs (148 to 149 atoms): 21 to 35 s each on one H100."]}